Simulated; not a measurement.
{"material": "Pnma Ca₃SiO(110) on R-3m Sr₂NBr(0001)", "family": "junctions of semiconductors and insulators", "design": {"substrate": "Sr2NBr", "film": "Ca3SiO", "fit": 1}, "method": "One abrupt interface between two stoichiometric slabs in vacuum, at 0 K, with the film strained to the substrate. Indices are on the axes of each space group's standard setting. Each crystal was relaxed beforehand in r²SCAN+rVV10 in VASP. The learned potential PET-MAD ranked its faces and endings, and with D3 chose the arrangement, and but for magnetic metals and some other magnets set the film's thinning and inner displacements and each slab's far face, which DFT holds as they are. r²SCAN+rVV10 in our DFT code (PAW, 480 eV, dipole correction) relaxed up to 6 Å on each side of the interface, and the same atoms of each slab alone, for up to three pairs of endings. The values are those of the pair with the highest work of separation less the cost of its two cuts, which is the potential's less what the bare slabs gain in DFT. Band edges are those of the unstrained bulk crystals in HSE06, plus any spin–orbit shift from r²SCAN in VASP, lined up by the atoms' potentials in each slab's middle, and followed to the interface along any field there.", "check_against_measurements": {"summary": "The valence offsets were compared with published measurements on 103 pairs, whatever face was measured, and the conduction offsets on 40, many of them derived from measured gaps. They were 0.91 and 0.93 eV off (root mean square). Half of the valence offsets were within 0.38 eV, but 19 missed by over 1 eV, and the worst by 3.9 eV. Sorted afterwards, those with a face that is said to be made neutral by a partly filled plane, or with a warning of a field, did no better than predicting no change, and those with a gap of over 6 eV were about 1.2 eV off. The work and the dipole are unchecked. About a fifth of the library was added after this comparison: most of its magnets, ordered alloys and semimetals, every crystal of over 24 atoms, and those with Pr, Nd or a noble gas.", "properties": {"valence offset": {"bar": "missed, with a mean error in a change of 0.92 eV, against a bar of 0.35 and 1.76 for predicting no change", "least_change_taken_as_resolved": "0.95 eV"}, "conduction offset": {"bar": "missed, with a mean error in a change of 0.70 eV, against a bar of 0.35 and 1.42 for predicting no change", "least_change_taken_as_resolved": "0.95 eV"}}}, "known_limit": "Our DFT code often warns that a k-mesh, which is shifted off Γ, lacks the crystal's symmetry. For 107 bulk crystals with that warning, the HSE06 gaps were within 0.1 eV of VASP's. Its effect on the slabs is untested.", "warnings": ["Nothing tests how far the two crystals would react in time, or whether this interface could be grown. Other faces, endings or oxygen contents can give very different values."], "caution": "Some of these results are doubtful; see the notes after them.", "substrate": {"formula": "Sr2NBr", "space_group": "R-3m", "lattice_lengths_A": [3.923, 3.923, 21.849], "face": "(0001)", "cells_in_the_ending": 2, "outer_planes_before_relaxing": "Br, Sr₂ at 2.3 Å", "on_the_relaxed_bare_face": "each element's outermost atom lies at a depth of 0.0 Å for Br, 2.1 Å for Sr and 3.5 Å for N", "hse06_gap_eV": 2.88, "r2scan_rvv10_gap_without_spin_orbit_coupling_eV": 2.2, "spin_orbit_coupling_included": true, "bare_ionisation_energy_eV": 5.77, "bare_electron_affinity_eV": 2.9}, "film": {"formula": "Ca3SiO", "space_group": "Pnma", "lattice_lengths_A": [6.632, 9.374, 6.652], "face": "(110)", "cells_in_the_ending": 1, "outer_planes_before_relaxing": "Ca₃Si, O₂ at 1.4 Å, Ca₆Si₂ at 2.8 Å (the cut goes through a plane of Ca₆Si₂, and leaves it partly filled, with Ca₃Si)", "on_the_relaxed_bare_face": "each element's outermost atom lies at a depth of 0.0 Å for Ca, 0.1 Å for Si and 1.2 Å for O", "note": "The lattice lengths are the unstrained crystal's, and the bare levels the strained film's.", "hse06_gap_eV": 0.55, "r2scan_rvv10_gap_without_spin_orbit_coupling_eV": 0.27, "spin_orbit_coupling_included": false, "bare_ionisation_energy_eV": 2.62, "bare_electron_affinity_eV": 2.07}, "fit": "1 cell of Ca₃SiO(110) on 6 of Sr₂NBr(0001), with [001] along [1-100], in 80.0 Å² and 162 atoms; the film is strained by +2.5% and +2.1% in the plane and −0.9% along its normal", "values": {"valence_offset_eV": 2.21, "conduction_offset_eV": -0.11, "work_of_separation_J_per_m2": 0.64, "shortest_distance_across_A": 2.93, "interface_dipole_eV": -0.94, "alignment": "between types I and II, as the two conduction edges are nearly level"}, "standard_errors": {}, "definitions": {"valence_offset_eV": "The film's valence edge less the substrate's.", "conduction_offset_eV": "The film's conduction edge less the substrate's.", "work_of_separation_J_per_m2": "The energy to part the interface into two relaxed slabs, with the film still strained.", "shortest_distance_across_A": "The shortest distance between an atom of the substrate and one of the film.", "interface_dipole_eV": "How far joining raises the film's levels against the substrate's, from where a common vacuum level puts them."}, "search": ["the learned potential PET-MAD, with D3's dispersion, relaxed 48 placings of 3 pairs of endings, and has a work of separation of 0.66 J/m² for this one", "Sr₂NBr(0001) is made neutral by a partly filled outer plane, and ends, before relaxing and in 2 cells of its face, in Br, Sr₂ at 2.3 Å", "Ca₃SiO ends, before relaxing and in one cell of its face, in Ca₃Si, O₂ at 1.4 Å, Ca₆Si₂ at 2.8 Å (the cut goes through a plane of Ca₆Si₂, and leaves it partly filled, with Ca₃Si)"], "other_endings": ["in the same DFT with Ca₃SiO ending in Ca₃Si, O₂ at 1.5 Å, Ca₆Si₂ at 2.8 Å (the cut goes through a plane of Ca₆Si₂, and leaves it partly filled, with Ca₃Si), which ranks 0.03 J/m² behind: valence offset +2.19 eV, conduction offset −0.14 eV, dipole −0.96 eV and work of separation 0.64 J/m², with a bare ionisation energy of 2.62 eV for Ca₃SiO and Ca–Br nearest across (its joined cell's furthest atom, of Br, moved 2.24 Å; less sure, for a rearranged joined cell and a rearranged bare slab)", "in the same DFT with Ca₃SiO ending in Ca₃Si, O₂ at 1.4 Å, Ca₆Si₂ at 2.7 Å (the cut goes through a plane of Ca₆Si₂, and leaves it partly filled, with Ca₃Si), which ranks 0.08 J/m² behind: valence offset +2.09 eV, conduction offset −0.24 eV, dipole −0.94 eV and work of separation 0.62 J/m², with a bare ionisation energy of 2.74 eV for Ca₃SiO and Ca–Br nearest across (its joined cell's furthest atom, of Br, moved 2.31 Å; less sure, for a rearranged joined cell and a rearranged bare slab)"], "bonding": "shortest distance across 2.93 Å (Ca–Br, the film's atom first); contacts within 1.17 times their covalent radii and 0.7 Å of both atoms' shortest: Ca–Br 6.3 per nm² at 2.93–3.27 Å", "structure": {"cell_A": [[-5.885, -3.397, 0.0], [5.885, -10.192, 0.0], [0.0, 0.0, 60.48]], "symbols": "Br Sr Sr N N Sr Sr Br Br Sr Sr N N Sr Sr Br Br Sr Sr N N Sr Sr Br Br Sr Sr N N Sr Sr Br Br Sr Sr N N Sr Sr Br Br Sr Sr N N Sr Sr Br Br Sr Sr N N Sr Sr Br Br Sr Sr N N Sr Sr Br Br Sr Sr N N Sr Sr Br Ca Ca Si Ca O O Ca Ca Si Ca Ca Si Ca Ca O O Ca Ca Si Ca Ca Si Ca Ca O O Ca Ca Si Ca Ca Si Ca Ca O O Ca Ca Si Ca Ca Si Ca Ca O O Ca Ca Si Ca Ca Si Ca Ca O O Ca Ca Si Ca Ca Si Ca Ca O O Ca Ca Si Ca Ca Si Ca Ca O O Ca Ca Si Ca Ca Si Ca Ca O O Ca Si Ca Ca", "substrate_atoms": 72, "positions_from_the_learned_potential_A": [[1.91, -5.69, 6.73], [0.05, -6.77, 8.91], [1.9, -3.43, 8.82], [-0.02, -4.54, 10.24], [-1.95, -7.92, 10.19], [-1.98, -5.67, 11.52], [1.98, -5.65, 11.54], [-3.92, -6.79, 13.84], [-0.0, -6.79, 13.84], [-0.0, -4.53, 16.15], [-1.96, -7.93, 16.15], [1.96, -5.66, 17.48], [-1.96, -5.66, 17.48], [-0.0, -6.79, 18.81], [-3.92, -6.79, 18.81], [-1.96, -7.93, 21.12], [-0.0, -4.53, 21.12], [1.98, -5.68, 23.45], [-1.97, -5.69, 23.38], [-1.95, -10.19, 24.81], [0.0, -6.81, 24.77], [1.92, -7.96, 26.17], [-1.91, -7.98, 26.13], [1.81, -5.39, 28.17], [-0.05, -2.29, 6.73], [-1.92, -3.37, 8.91], [-0.06, -0.03, 8.82], [3.91, -11.33, 10.24], [-3.91, -4.52, 10.19], [-3.94, -2.28, 11.52], [0.02, -2.26, 11.54], [-5.88, -3.4, 13.84], [-1.96, -3.4, 13.84], [-1.96, -1.13, 16.15], [-3.92, -4.53, 16.15], [-0.0, -2.26, 17.48], [-3.92, -2.26, 17.48], [-1.96, -3.4, 18.81], [-5.88, -3.4, 18.81], [-3.92, -4.53, 21.12], [-1.96, -1.13, 21.12], [0.0, -2.26, 23.35], [1.93, -12.45, 23.37], [-3.93, -6.77, 24.77], [-2.0, -3.42, 24.63], [-0.04, -4.49, 25.97], [-3.88, -4.51, 26.02], [-1.95, -3.36, 28.41], [3.88, -9.09, 6.73], [2.01, -10.17, 8.91], [3.86, -6.83, 8.82], [1.94, -7.94, 10.24], [0.01, -11.32, 10.19], [-0.02, -9.07, 11.52], [3.94, -9.05, 11.54], [-1.96, -10.19, 13.84], [1.96, -10.19, 13.84], [1.96, -7.93, 16.15], [-0.0, -11.32, 16.15], [3.92, -9.06, 17.48], [-0.0, -9.06, 17.48], [1.96, -10.19, 18.81], [-1.96, -10.19, 18.81], [-0.0, -11.32, 21.12], [1.96, -7.93, 21.12], [3.92, -9.04, 23.44], [0.01, -9.05, 23.42], [-5.87, -3.41, 24.76], [1.96, -10.19, 24.77], [-1.95, -1.18, 25.97], [-0.02, -11.27, 26.12], [4.3, -9.44, 28.3], [0.07, -12.14, 53.57], [2.44, -7.77, 53.75], [-0.21, -9.3, 53.64], [-2.55, -7.57, 53.71], [-2.06, -5.97, 52.37], [3.87, -9.07, 52.51], [-1.16, -4.11, 51.6], [-1.5, -10.66, 51.13], [-4.08, -2.62, 51.14], [-0.64, -7.35, 51.27], [4.89, -10.68, 51.11], [1.85, -5.63, 51.25], [1.81, -9.78, 51.36], [-3.85, -5.87, 51.04], [-0.17, -2.44, 50.0], [-0.07, -9.23, 49.85], [-2.19, -2.45, 48.74], [-2.02, -8.85, 48.54], [3.82, -9.28, 48.56], [0.61, -4.31, 48.65], [0.63, -11.07, 48.57], [-2.08, -5.78, 48.47], [1.19, -7.71, 48.58], [-5.0, -4.28, 48.45], [-4.04, -2.45, 47.25], [1.84, -5.84, 47.25], [2.81, -10.8, 46.05], [-3.25, -7.41, 45.93], [-0.11, -9.26, 45.93], [-2.83, -4.01, 45.9], [3.05, -7.4, 45.9], [-0.13, -2.43, 45.88], [-0.1, -6.08, 45.87], [-0.01, -12.72, 45.76], [3.8, -9.24, 44.56], [-2.08, -5.84, 44.56], [1.74, -9.17, 43.36], [-4.06, -5.61, 43.25], [1.85, -5.86, 43.24], [-1.33, -0.88, 43.22], [-1.33, -7.67, 43.21], [-4.05, -2.43, 43.2], [-0.91, -4.28, 43.19], [-1.08, -11.07, 43.08], [-0.12, -9.24, 41.88], [-0.12, -2.44, 41.88], [0.85, -7.4, 40.68], [-5.21, -4.01, 40.57], [-2.07, -5.86, 40.56], [1.09, -10.81, 40.54], [1.09, -4.0, 40.53], [3.79, -9.22, 40.52], [-2.06, -2.68, 40.51], [-1.98, -9.32, 40.4], [1.84, -5.84, 39.2], [-4.04, -2.44, 39.2], [-0.23, -5.77, 37.99], [-0.14, -12.4, 37.88], [-0.11, -2.46, 37.87], [2.6, -7.68, 37.86], [-3.29, -4.27, 37.85], [-0.13, -9.22, 37.83], [3.01, -11.07, 37.82], [-3.05, -7.67, 37.71], [-2.08, -5.84, 36.51], [3.8, -9.24, 36.51], [-1.08, -4.0, 35.34], [-1.43, -10.8, 35.11], [-4.03, -2.51, 35.31], [-0.87, -7.41, 35.18], [-0.84, -0.57, 35.11], [1.83, -5.81, 35.23], [1.79, -9.63, 35.18], [-3.91, -5.81, 35.01], [-0.07, -2.44, 33.76], [-0.16, -9.25, 33.84], [-2.28, -2.42, 32.75], [-2.04, -8.68, 32.32], [3.81, -9.42, 32.57], [0.78, -4.42, 32.72], [0.4, -11.08, 32.37], [-2.02, -5.67, 32.63], [1.28, -7.8, 32.61], [-4.96, -4.17, 32.16], [1.83, -12.51, 31.42], [1.8, -5.99, 31.36], [2.44, -11.01, 29.98], [0.05, -9.14, 29.8], [3.17, -7.33, 29.98], [-0.22, -6.21, 30.14]], "relaxed_positions_A": [[1.91, -5.69, 6.73], [0.05, -6.77, 8.91], [1.9, -3.43, 8.82], [-0.02, -4.54, 10.24], [-1.95, -7.92, 10.19], [-1.98, -5.67, 11.52], [1.98, -5.65, 11.54], [-3.92, -6.79, 13.84], [0.0, -6.79, 13.84], [0.0, -4.53, 16.15], [-1.96, -7.93, 16.15], [1.96, -5.66, 17.48], [-1.96, -5.66, 17.48], [0.0, -6.79, 18.81], [-3.92, -6.79, 18.81], [-1.96, -7.93, 21.12], [0.0, -4.53, 21.12], [1.98, -5.68, 23.5], [-1.98, -5.7, 23.4], [-1.94, -10.18, 24.84], [-0.0, -6.8, 24.8], [1.9, -7.96, 26.26], [-1.91, -7.97, 26.18], [1.8, -5.26, 28.22], [-0.05, -2.29, 6.73], [-1.92, -3.37, 8.91], [-0.06, -0.03, 8.82], [3.91, -11.33, 10.24], [-3.91, -4.52, 10.19], [-3.94, -2.28, 11.52], [0.02, -2.26, 11.54], [-5.88, -3.4, 13.84], [-1.96, -3.4, 13.84], [-1.96, -1.13, 16.15], [-3.92, -4.53, 16.15], [0.0, -2.26, 17.48], [-3.92, -2.26, 17.48], [-1.96, -3.4, 18.81], [-5.88, -3.4, 18.81], [-3.92, -4.53, 21.12], [-1.96, -1.13, 21.12], [-0.0, -2.26, 23.36], [1.92, -12.44, 23.4], [-3.94, -6.76, 24.77], [-2.0, -3.42, 24.62], [-0.05, -4.49, 25.99], [-3.9, -4.5, 26.02], [-1.98, -3.32, 28.38], [3.88, -9.09, 6.73], [2.01, -10.17, 8.91], [3.86, -6.83, 8.82], [1.94, -7.94, 10.24], [0.01, -11.32, 10.19], [-0.02, -9.07, 11.52], [3.94, -9.05, 11.54], [-1.96, -10.19, 13.84], [1.96, -10.19, 13.84], [1.96, -7.93, 16.15], [0.0, -11.32, 16.15], [3.92, -9.06, 17.48], [0.0, -9.06, 17.48], [1.96, -10.19, 18.81], [-1.96, -10.19, 18.81], [0.0, -11.32, 21.12], [1.96, -7.93, 21.12], [3.92, -9.02, 23.49], [0.02, -9.05, 23.46], [-5.87, -3.42, 24.76], [1.96, -10.18, 24.79], [-1.96, -1.18, 25.97], [-0.01, -11.24, 26.19], [4.37, -9.49, 28.29], [0.08, -12.15, 53.55], [2.45, -7.78, 53.73], [-0.2, -9.31, 53.62], [-2.55, -7.58, 53.7], [-2.05, -5.98, 52.35], [3.88, -9.08, 52.5], [-1.16, -4.12, 51.59], [-1.49, -10.67, 51.12], [-4.07, -2.63, 51.12], [-0.63, -7.36, 51.25], [4.9, -10.69, 51.09], [1.86, -5.64, 51.24], [1.82, -9.79, 51.34], [-3.85, -5.88, 51.03], [-0.16, -2.45, 49.98], [-0.06, -9.24, 49.83], [-2.18, -2.47, 48.72], [-2.02, -8.86, 48.53], [3.83, -9.29, 48.54], [0.62, -4.32, 48.64], [0.64, -11.08, 48.55], [-2.07, -5.79, 48.46], [1.2, -7.72, 48.57], [-5.0, -4.29, 48.43], [-4.03, -2.46, 47.23], [1.85, -5.85, 47.23], [2.82, -10.82, 46.03], [-3.24, -7.42, 45.92], [-0.1, -9.27, 45.91], [-2.82, -4.03, 45.89], [3.06, -7.41, 45.88], [-0.12, -2.44, 45.87], [-0.09, -6.09, 45.86], [-0.01, -12.73, 45.75], [3.81, -9.25, 44.55], [-2.07, -5.85, 44.55], [1.74, -9.18, 43.34], [-4.05, -5.62, 43.23], [1.86, -5.87, 43.22], [-1.32, -0.89, 43.21], [-1.32, -7.68, 43.2], [-4.04, -2.44, 43.18], [-0.9, -4.29, 43.17], [-1.08, -11.08, 43.06], [-0.11, -9.25, 41.86], [-0.11, -2.45, 41.86], [0.86, -7.42, 40.66], [-5.2, -4.02, 40.55], [-2.06, -5.87, 40.54], [1.1, -10.82, 40.52], [1.09, -4.01, 40.51], [3.8, -9.23, 40.5], [-2.06, -2.69, 40.49], [-1.97, -9.33, 40.38], [1.85, -5.85, 39.18], [-4.04, -2.45, 39.18], [-0.22, -5.78, 37.97], [-0.13, -12.42, 37.86], [-0.1, -2.47, 37.86], [2.6, -7.69, 37.84], [-3.29, -4.28, 37.83], [-0.12, -9.23, 37.81], [3.02, -11.08, 37.81], [-3.04, -7.68, 37.69], [-2.07, -5.85, 36.49], [3.81, -9.25, 36.49], [-1.07, -4.01, 35.33], [-1.4, -10.81, 35.11], [-4.03, -2.51, 35.24], [-0.89, -7.44, 35.17], [-0.85, -0.59, 35.1], [1.83, -5.82, 35.18], [1.8, -9.63, 35.18], [-3.92, -5.81, 35.0], [-0.06, -2.44, 33.74], [-0.17, -9.26, 33.79], [-2.27, -2.43, 32.72], [-2.06, -8.73, 32.34], [3.77, -9.41, 32.51], [0.79, -4.4, 32.66], [0.45, -11.1, 32.37], [-1.98, -5.71, 32.58], [1.25, -7.77, 32.61], [-4.94, -4.17, 32.18], [1.85, -12.51, 31.39], [1.81, -6.02, 31.32], [2.49, -11.01, 29.95], [0.11, -9.13, 29.48], [3.16, -7.36, 29.96], [-0.23, -6.24, 30.09]], "largest_force_eV_per_A": 0.057}, "notes_on_the_results": {"warnings": ["Sr₂NBr's bare levels, and so the dipole, are those of its partly filled plane, and may be far from a real surface's. So may the line-up, where the crystals hardly bond.", "Ca₃SiO's bare levels, and so the dipole, are those of its partly filled plane, and may be far from a real surface's. So may the line-up, where the crystals hardly bond.", "The joined cell has rearranged, moving an atom of Br in Sr₂NBr by 2.3 Å, and another search could end elsewhere.", "Alone, the slab of Sr₂NBr has rearranged, moving an atom of Br by 2.4 Å, much as in the joined cell. Its bare levels are that slab's, and the work is measured against it."]}, "run_times": ["structure search with the learned potential PET-MAD and D3 (162 atoms): 541 s on 16 vCPUs (AMD EPYC).", "r²SCAN+rVV10 potentials and edges of a bulk crystal in our DFT code, 2 runs (4 to 20 atoms): 6 s each on 16 vCPUs (AMD EPYC, Intel Xeon).", "HSE06 band edges of a bulk crystal in our DFT code (4 atoms): 7 s on 16 vCPUs (AMD EPYC).", "HSE06 band edges of a bulk crystal in our DFT code (20 atoms): 9 s on 60 vCPUs (AMD EPYC).", "r²SCAN+rVV10 relaxation of a slab in our DFT code, 7 runs (72 to 162 atoms): 126 to 1,118 s each on 16 vCPUs (AMD EPYC, Intel Xeon).", "r²SCAN+rVV10 single point of a slab in our DFT code, 7 runs (72 to 162 atoms): 67 to 370 s each on 16 vCPUs (Intel Xeon)."]}